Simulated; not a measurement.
{"material": "Fm-3m PtIn₂(111) on R3m InSe(0001)", "family": "metals on semiconductors and insulators", "design": {"substrate": "InSe R3m", "film": "PtIn2", "fit": 1}, "method": "One abrupt interface between two stoichiometric slabs in vacuum, at 0 K, with the film strained to the substrate. Indices are on the axes of each space group's standard setting. Each crystal was relaxed beforehand in r²SCAN+rVV10 in VASP. The learned potential PET-MAD ranked its faces and endings, and with D3 chose the arrangement, and but for magnetic metals and some other magnets set the film's thinning and inner displacements and each slab's far face, which DFT holds as they are. r²SCAN+rVV10 in our DFT code (PAW, 480 eV, dipole correction) relaxed up to 6 Å on each side of the interface, and the same atoms of each slab alone, for up to three pairs of endings. The values are those of the pair with the highest work of separation less the cost of its two cuts, which is the potential's less what the bare slabs gain in DFT. Band edges are those of the unstrained bulk crystals in HSE06, plus any spin–orbit shift from r²SCAN in VASP, lined up by the atoms' potentials in each slab's middle, and followed to the interface along any field there.", "check_against_measurements": {"summary": "The barriers were compared with published measurements on 249 pairs, whatever face was measured and with a pair's two barriers related by its measured gap, and were 0.45 eV off for electrons and 0.53 for holes (root mean square), with the largest misses on wide gaps. Their differences between two substrates under one metal beat predicting none, though for electrons only narrowly without the gaps of over 5 eV, but those between two metals on one substrate didn't: they were 0.44 eV off against 0.38, though 70% of those measured at 0.2 eV or more had the right sign. The works were compared with those of 62 pairs, mostly from liquid drops on ceramics or glass and then raised by 28% (the median by which the solid metals' calculated surface energies exceed their liquids' measured surface tensions), and were 0.76 J/m² too high on average, most of all on nitrides, SiC and diamond, and their differences were worse than predicting none (1.04 against 0.54 J/m²). The dipole is unchecked. Where two metals' barriers were calculated to differ by 0.65 eV or more, the measured difference was typically a third of that, so a ranking of metals is the calculation's, and may not hold in real contacts. The 25 electron barriers that were calculated at 0.6 eV or less, with 1.5 eV or more for holes, were 0.5 eV too low on average. About a fifth of the library was added after this comparison: most of its magnets, ordered alloys and semimetals, every crystal of over 24 atoms, and those with Pr, Nd or a noble gas. Eleven electron barriers with those metals, seven of them Cr's, were then 0.77 eV off, or 0.43 without Cr on BN, which was 2.2 eV too low. Three more were stopped unfinished.", "properties": {"electron barrier": {"bar": "missed, with an error in a change of substrate of 0.63 eV, against a bar of 0.40 and 1.31 for predicting no change", "least_change_taken_as_resolved": "0.65 eV"}, "hole barrier": {"bar": "missed, with an error in a change of substrate of 0.80 eV, against a bar of 0.40 and 1.71 for predicting no change", "least_change_taken_as_resolved": "0.8 eV"}}, "failed": {"a barrier's change between two metals on one substrate": "an error of 0.44 eV, against a bar of 0.40 and 0.38 for predicting no change", "work of separation": "an error in a change of 1.04 J/m², against a bar of 0.45 and 0.54 for predicting no change"}}, "known_limit": "Against measurements of liquid metals on crystals with a gap, this method's works of separation did worse than predicting no change. They are those of ideal, clean faces, and can be many times the measured ones, above all on diamond, SiC and nitrides. Our DFT code often warns that a k-mesh, which is shifted off Γ, lacks the crystal's symmetry. For 107 bulk crystals with that warning, the HSE06 gaps were within 0.1 eV of VASP's. Its effect on the slabs is untested.", "warnings": ["Nothing tests how far the two crystals would react in time, or whether this interface could be grown. Other faces, endings or oxygen contents can give very different values."], "caution": "Some of these results are doubtful; see the notes after them.", "substrate": {"formula": "InSe", "space_group": "R3m", "lattice_lengths_A": [4.022, 4.022, 25.297], "face": "(0001)", "cells_in_the_ending": 1, "outer_planes_before_relaxing": "Se, In at 1.3 Å", "on_the_relaxed_bare_face": "each element's outermost atom lies at a depth of 0.0 Å for Se and 1.3 Å for In", "hse06_gap_eV": 1.12, "r2scan_rvv10_gap_without_spin_orbit_coupling_eV": 0.8, "spin_orbit_coupling_included": true, "bare_ionisation_energy_eV": 5.68, "bare_electron_affinity_eV": 4.55}, "film": {"formula": "PtIn2", "space_group": "Fm-3m", "lattice_lengths_A": [6.387, 6.387, 6.387], "face": "(111)", "cells_in_the_ending": 1, "outer_planes_before_relaxing": "In, Pt at 0.9 Å, In at 1.8 Å", "on_the_relaxed_bare_face": "each element's outermost atom lies at a depth of 0.0 Å for In and 0.7 Å for Pt", "note": "The lattice lengths are the unstrained crystal's, and the bare levels the strained film's.", "bare_work_function_eV": 4.15}, "fit": "3 cells of PtIn₂(111) on 4 of InSe(0001), with [11-2] along [1-210], in 56.0 Å² and 84 atoms; the film is strained by +2.8% and +2.8% in the plane and −3.0% along its normal", "values": {"electron_barrier_eV": -0.26, "hole_barrier_eV": 1.38, "work_of_separation_J_per_m2": 0.4, "shortest_distance_across_A": 3.02, "interface_dipole_eV": -0.15}, "standard_errors": {"electron_barrier_eV": 0.26, "hole_barrier_eV": 0.26, "interface_dipole_eV": 0.26}, "definitions": {"electron_barrier_eV": "The substrate's conduction edge less the Fermi level.", "hole_barrier_eV": "The Fermi level less the substrate's valence edge.", "work_of_separation_J_per_m2": "The energy to part the interface into two relaxed slabs, with the film still strained.", "shortest_distance_across_A": "The shortest distance between an atom of the substrate and one of the film.", "interface_dipole_eV": "How far joining raises the film's levels against the substrate's, from where a common vacuum level puts them.", "standard_errors": "Rough allowances for tied endings, a field in a slab, charge in r²SCAN's bands or a semimetal's gap on the k-mesh. They aren't statistical, and leave out the method's own error."}, "search": ["the learned potential PET-MAD, with D3's dispersion, relaxed 32 placings, and has a work of separation of 0.47 J/m² for this one", "InSe ends, before relaxing and in one cell of its face, in Se, In at 1.3 Å", "PtIn₂ ends, before relaxing and in one cell of its face, in In, Pt at 0.9 Å, In at 1.8 Å"], "other_endings": [], "bonding": "shortest distance across 3.02 Å (In–Se, the film's atom first); contacts within 1.17 times their covalent radii and 0.7 Å of both atoms' shortest: In–Se 1.8 per nm² at 3.02 Å", "structure": {"cell_A": [[8.044, 0.0, 0.0], [-4.022, 6.966, 0.0], [0.0, 0.0, 50.4]], "symbols": "Se In In Se Se In In Se Se In In Se Se In In Se Se In In Se Se In In Se Se In In Se Se In In Se Se In In Se Se In In Se Se In In Se Se In In Se In Pt In In Pt In In Pt In In Pt In In Pt In In Pt In In Pt In In Pt In In Pt In In Pt In In Pt In In Pt In", "substrate_atoms": 48, "positions_from_the_learned_potential_A": [[2.02, 3.49, 6.71], [0.0, 2.33, 7.99], [-0.0, 2.32, 10.78], [4.02, 0.0, 12.05], [-0.0, 2.32, 15.16], [2.01, 1.16, 16.43], [2.01, 1.16, 19.21], [0.0, 2.32, 20.48], [2.01, 1.16, 23.59], [8.04, 0.0, 24.84], [-1.94, 3.45, 27.66], [2.02, 1.17, 28.93], [4.03, 0.01, 6.71], [-2.01, 5.81, 7.99], [-2.01, 5.81, 10.78], [2.01, 3.48, 12.05], [-2.01, 5.81, 15.16], [0.0, 4.64, 16.43], [0.0, 4.64, 19.21], [-2.01, 5.81, 20.48], [-0.0, 4.64, 23.59], [-2.01, 3.48, 24.84], [-4.01, 6.94, 27.63], [0.02, 4.61, 29.08], [-2.01, 3.49, 6.71], [4.03, 2.33, 7.99], [4.02, 2.32, 10.78], [8.04, 0.0, 12.05], [4.02, 2.32, 15.16], [6.03, 1.16, 16.43], [6.03, 1.16, 19.21], [4.02, 2.32, 20.48], [6.03, 1.16, 23.59], [-0.0, 6.96, 24.84], [2.01, 3.51, 27.65], [6.04, 1.1, 28.97], [0.0, 0.01, 6.71], [2.02, 5.81, 7.99], [2.01, 5.81, 10.78], [6.03, 3.48, 12.05], [2.01, 5.81, 15.16], [4.02, 4.64, 16.43], [4.02, 4.64, 19.21], [2.01, 5.81, 20.48], [4.02, 4.64, 23.59], [2.01, 3.49, 24.84], [0.02, 6.9, 27.66], [4.09, 4.63, 28.95], [-1.3, 6.79, 43.69], [4.07, 2.15, 42.95], [1.38, 2.15, 42.15], [4.06, 2.15, 40.23], [1.38, 2.15, 39.41], [-1.3, 6.79, 38.57], [1.38, 2.15, 36.67], [-1.29, 6.77, 35.84], [4.06, 2.14, 35.08], [-1.29, 6.76, 33.12], [4.06, 2.14, 32.39], [1.4, 2.09, 31.63], [6.75, 2.15, 43.69], [0.04, 4.47, 42.95], [5.4, 4.47, 42.15], [0.04, 4.47, 40.23], [5.4, 4.47, 39.41], [6.74, 2.15, 38.57], [5.4, 4.47, 36.67], [6.75, 2.16, 35.84], [0.04, 4.47, 34.94], [6.76, 2.17, 33.12], [0.03, 4.46, 32.15], [5.33, 4.47, 31.64], [2.72, 4.47, 43.69], [4.07, 6.79, 42.95], [1.38, 6.79, 42.15], [4.06, 6.79, 40.23], [1.38, 6.79, 39.41], [2.72, 4.47, 38.57], [1.38, 6.79, 36.67], [2.7, 4.46, 35.84], [4.06, 6.79, 35.09], [2.68, 4.46, 33.12], [4.06, 6.78, 32.4], [1.41, 6.84, 31.64]], "relaxed_positions_A": [[2.02, 3.49, 6.71], [0.0, 2.33, 7.99], [0.0, 2.32, 10.78], [4.02, 0.0, 12.05], [0.0, 2.32, 15.16], [2.01, 1.16, 16.43], [2.01, 1.16, 19.21], [0.0, 2.32, 20.48], [2.01, 1.16, 23.59], [8.04, 0.0, 24.85], [-1.91, 3.46, 27.64], [2.04, 1.16, 28.9], [4.03, 0.01, 6.71], [-2.01, 5.81, 7.99], [-2.01, 5.81, 10.78], [2.01, 3.48, 12.05], [-2.01, 5.81, 15.16], [0.0, 4.64, 16.43], [0.0, 4.64, 19.21], [-2.01, 5.81, 20.48], [0.0, 4.64, 23.59], [-2.01, 3.48, 24.85], [-3.99, 6.94, 27.63], [0.04, 4.62, 29.06], [-2.01, 3.49, 6.71], [4.03, 2.33, 7.99], [4.02, 2.32, 10.78], [8.04, 0.0, 12.05], [4.02, 2.32, 15.16], [6.03, 1.16, 16.43], [6.03, 1.16, 19.21], [4.02, 2.32, 20.48], [6.03, 1.16, 23.59], [-0.0, 6.97, 24.85], [2.02, 3.49, 27.64], [6.06, 1.12, 28.94], [0.0, 0.01, 6.71], [2.02, 5.81, 7.99], [2.01, 5.81, 10.78], [6.03, 3.48, 12.05], [2.01, 5.81, 15.16], [4.02, 4.64, 16.43], [4.02, 4.64, 19.21], [2.01, 5.81, 20.48], [4.02, 4.64, 23.59], [2.01, 3.49, 24.85], [0.06, 6.89, 27.64], [4.1, 4.61, 28.9], [-1.33, 6.74, 43.71], [4.03, 2.1, 42.98], [1.35, 2.1, 42.18], [4.03, 2.1, 40.26], [1.35, 2.1, 39.44], [-1.33, 6.74, 38.6], [1.35, 2.1, 36.7], [-1.33, 6.73, 35.86], [4.04, 2.12, 35.11], [-1.28, 6.8, 33.14], [4.08, 2.18, 32.4], [1.41, 2.13, 31.69], [6.72, 2.1, 43.71], [0.01, 4.42, 42.98], [5.37, 4.42, 42.18], [0.01, 4.42, 40.26], [5.37, 4.42, 39.44], [6.71, 2.1, 38.6], [5.37, 4.42, 36.7], [6.72, 2.11, 35.86], [0.02, 4.45, 35.03], [6.76, 2.19, 33.14], [0.06, 4.51, 32.25], [5.37, 4.5, 31.69], [2.69, 4.42, 43.71], [4.03, 6.74, 42.98], [1.35, 6.74, 42.18], [4.03, 6.74, 40.26], [1.35, 6.74, 39.44], [2.69, 4.42, 38.6], [1.35, 6.74, 36.7], [2.68, 4.41, 35.86], [4.04, 6.76, 35.12], [2.71, 4.49, 33.14], [4.08, 6.83, 32.42], [1.42, 6.85, 31.69]], "largest_force_eV_per_A": 0.023}, "notes_on_the_results": {"warnings": ["The Fermi level has reached r²SCAN's own conduction band, whose carriers hold it back, so the barriers are less sure. The edges are read just behind the relaxed atoms.", "A negative barrier's size isn't reliable, since the edges were corrected after the charge had settled, and the k-mesh misses the band's extremum. It means that there is little or no barrier, and that the other is about the gap."]}, "run_times": ["structure search with the learned potential PET-MAD and D3 (84 atoms): 78 s on 16 vCPUs (AMD EPYC).", "r²SCAN+rVV10 potentials and edges of a bulk crystal in our DFT code (4 atoms): 8 s on 16 vCPUs (Intel Xeon).", "HSE06 band edges of a bulk crystal in our DFT code (4 atoms): 13 s on 16 vCPUs (AMD EPYC).", "r²SCAN+rVV10 relaxation of a slab in our DFT code, 3 runs (36 to 84 atoms): 24 to 182 s each on 16 vCPUs (AMD EPYC, Intel Xeon).", "r²SCAN+rVV10 single point of a slab in our DFT code (84 atoms): 183 s on 60 vCPUs (Intel Xeon).", "r²SCAN+rVV10 single point of a slab in our DFT code, 2 runs (36 to 48 atoms): 44 to 124 s each on 16 vCPUs (AMD EPYC)."]}